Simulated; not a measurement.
{"material": "I4₁/amd TiO₂(101) on Fm-3m PbSe(110)", "family": "junctions of semiconductors and insulators", "design": {"substrate": "PbSe", "film": "TiO2 I4_1/amd", "fit": 1}, "method": "One abrupt interface between two stoichiometric slabs in vacuum, at 0 K, with the film strained to the substrate. Indices are on the axes of each space group's standard setting. Each crystal was relaxed beforehand in r²SCAN+rVV10 in VASP. The learned potential PET-MAD ranked its faces and endings, and with D3 chose the arrangement, and but for magnetic metals and some other magnets set the film's thinning and inner displacements and each slab's far face, which DFT holds as they are. r²SCAN+rVV10 in our DFT code (PAW, 480 eV, dipole correction) relaxed up to 6 Å on each side of the interface, and the same atoms of each slab alone, for up to three pairs of endings. The values are those of the pair with the highest work of separation less the cost of its two cuts, which is the potential's less what the bare slabs gain in DFT. Band edges are those of the unstrained bulk crystals in HSE06, plus any spin–orbit shift, lined up by the atoms' potentials in each slab's middle, and followed to the interface along any field there. The spin–orbit shifts of PbSe are HSE06's own, on that build. They're how far the whole zone's edges move, against the mean potential, when the coupling is turned on.", "check_against_measurements": {"summary": "The valence offsets were compared with published measurements on 103 pairs, whatever face was measured, and the conduction offsets on 40, many of them derived from measured gaps. They were 0.91 and 0.93 eV off (root mean square). Half of the valence offsets were within 0.38 eV, but 19 missed by over 1 eV, and the worst by 3.9 eV. Sorted afterwards, those with a face that is said to be made neutral by a partly filled plane, or with a warning of a field, did no better than predicting no change, and those with a gap of over 6 eV were about 1.2 eV off. The work and the dipole are unchecked. About a fifth of the library was added after this comparison: most of its magnets, ordered alloys and semimetals, every crystal of over 24 atoms, and those with Pr, Nd or a noble gas.", "properties": {"valence offset": {"bar": "missed, with a mean error in a change of 0.92 eV, against a bar of 0.35 and 1.76 for predicting no change", "least_change_taken_as_resolved": "0.95 eV"}, "conduction offset": {"bar": "missed, with a mean error in a change of 0.70 eV, against a bar of 0.35 and 1.42 for predicting no change", "least_change_taken_as_resolved": "0.95 eV"}}}, "known_limit": "Our DFT code often warns that a k-mesh, which is shifted off Γ, lacks the crystal's symmetry. For 107 bulk crystals with that warning, the HSE06 gaps were within 0.1 eV of VASP's. Its effect on the slabs is untested.", "warnings": ["Nothing tests how far the two crystals would react in time, or whether this interface could be grown. Other faces, endings or oxygen contents can give very different values."], "caution": "Some of these results are doubtful; see the notes after them.", "substrate": {"formula": "PbSe", "space_group": "Fm-3m", "lattice_lengths_A": [6.145, 6.145, 6.145], "face": "(110)", "cells_in_the_ending": 1, "outer_planes_before_relaxing": "PbSe, PbSe at 2.2 Å", "on_the_relaxed_bare_face": "each element's outermost atom lies at a depth of 0.0 Å for Se and 0.1 Å for Pb", "hse06_gap_eV": 0.15, "r2scan_rvv10_gap_without_spin_orbit_coupling_eV": 0.57, "spin_orbit_coupling_included": true, "bare_ionisation_energy_eV": 4.66, "bare_electron_affinity_eV": 4.5}, "film": {"formula": "TiO2", "space_group": "I4_1/amd", "lattice_lengths_A": [3.785, 3.785, 9.516], "face": "(101)", "cells_in_the_ending": 1, "outer_planes_before_relaxing": "O, TiO at 0.8 Å, TiO at 1.5 Å, O at 2.3 Å", "on_the_relaxed_bare_face": "each element's outermost atom lies at a depth of 0.0 Å for O and 0.9 Å for Ti", "note": "The lattice lengths are the unstrained crystal's, and the bare levels the strained film's.", "hse06_gap_eV": 3.59, "r2scan_rvv10_gap_without_spin_orbit_coupling_eV": 2.48, "spin_orbit_coupling_included": false, "bare_ionisation_energy_eV": 8.62, "bare_electron_affinity_eV": 5.03}, "fit": "4 cells of TiO₂(101) on 3 of PbSe(110), with [010] along [1-1-2], in 80.1 Å² and 210 atoms; the film is strained by +3.9% and −0.6% in the plane and −1.4% along its normal", "values": {"valence_offset_eV": -3.44, "conduction_offset_eV": -0.0, "work_of_separation_J_per_m2": 0.4, "shortest_distance_across_A": 2.53, "interface_dipole_eV": 0.53, "alignment": "between types I and II, as the two conduction edges are nearly level"}, "standard_errors": {"valence_offset_eV": 0.2, "conduction_offset_eV": 0.2, "interface_dipole_eV": 0.2}, "definitions": {"valence_offset_eV": "The film's valence edge less the substrate's.", "conduction_offset_eV": "The film's conduction edge less the substrate's.", "work_of_separation_J_per_m2": "The energy to part the interface into two relaxed slabs, with the film still strained.", "shortest_distance_across_A": "The shortest distance between an atom of the substrate and one of the film.", "interface_dipole_eV": "How far joining raises the film's levels against the substrate's, from where a common vacuum level puts them.", "standard_errors": "Rough allowances for tied endings, a field in a slab, charge in r²SCAN's bands or a semimetal's gap on the k-mesh. They aren't statistical, and leave out the method's own error."}, "search": ["the learned potential PET-MAD, with D3's dispersion, relaxed 32 placings, and has a work of separation of 0.48 J/m² for this one", "PbSe ends, before relaxing and in one cell of its face, in PbSe, PbSe at 2.2 Å", "TiO₂ ends, before relaxing and in one cell of its face, in O, TiO at 0.8 Å, TiO at 1.5 Å, O at 2.3 Å"], "other_endings": [], "bonding": "shortest distance across 2.53 Å (O–Pb, the film's atom first); contacts within 1.17 times their covalent radii and 0.7 Å of both atoms' shortest: Ti–Se 2.5 per nm² at 2.88–3.12 Å", "structure": {"cell_A": [[4.345, 6.145, 0.0], [-8.69, 6.145, 0.0], [0.0, 0.0, 57.6]], "symbols": "Pb Se Pb Se Pb Se Pb Se Pb Se Pb Se Pb Se Pb Se Pb Se Pb Se Pb Se Pb Se Pb Se Pb Se Pb Se Pb Se Pb Se Pb Se Pb Se Pb Se Pb Se Pb Se Pb Se Pb Se Pb Se Pb Se Pb Se Pb Se Pb Se Pb Se Pb Se Pb Se Pb Se O Ti O O Ti O O Ti O O Ti O O Ti O O Ti O O Ti O O Ti O O Ti O O Ti O O Ti O O Ti O O Ti O O Ti O O Ti O O Ti O O Ti O O Ti O O Ti O O Ti O O Ti O O Ti O O Ti O O Ti O O Ti O O Ti O O Ti O O Ti O O Ti O O Ti O O Ti O O Ti O O Ti O O Ti O O Ti O O Ti O O Ti O O Ti O O Ti O O Ti O O Ti O O Ti O O Ti O O Ti O O Ti O O Ti O O Ti O O Ti O", "substrate_atoms": 66, "positions_from_the_learned_potential_A": [[-4.34, 6.34, 7.14], [-4.35, 9.13, 7.11], [-2.18, 9.23, 9.05], [-2.17, 6.14, 9.07], [-4.34, 6.17, 11.46], [-4.34, 9.18, 11.46], [-2.17, 9.22, 13.54], [-2.17, 6.14, 13.54], [-4.35, 6.14, 15.71], [-4.35, 9.22, 15.71], [-2.17, 9.22, 17.89], [-2.17, 6.14, 17.89], [-4.35, 6.14, 20.06], [-4.35, 9.22, 20.06], [-2.17, 9.22, 22.23], [-2.17, 6.14, 22.23], [-4.35, 6.18, 24.35], [-4.4, 9.2, 24.32], [-2.12, 9.26, 26.59], [-2.17, 6.18, 26.61], [-4.16, 5.94, 28.71], [-4.11, 9.16, 28.69], [0.0, 0.2, 7.14], [-0.0, 2.99, 7.11], [2.17, 3.08, 9.05], [-6.52, 6.14, 9.07], [0.0, 0.03, 11.46], [0.0, 3.04, 11.46], [2.17, 3.07, 13.54], [-6.52, 6.14, 13.54], [0.0, 0.0, 15.71], [0.0, 3.07, 15.71], [2.17, 3.07, 17.89], [-6.52, 6.14, 17.89], [0.0, 0.0, 20.06], [0.0, 3.07, 20.06], [2.17, 3.07, 22.23], [-6.52, 6.14, 22.23], [-8.67, 6.15, 24.42], [0.09, 3.04, 24.3], [-6.53, 9.19, 26.92], [-6.58, 6.19, 26.81], [-4.43, 12.08, 28.75], [-0.14, 3.24, 28.8], [0.0, 6.34, 7.14], [-0.0, 9.13, 7.11], [-2.18, 3.08, 9.05], [2.17, 6.14, 9.07], [0.0, 6.17, 11.46], [0.0, 9.18, 11.46], [-2.17, 3.07, 13.54], [2.17, 6.14, 13.54], [0.0, 6.14, 15.71], [-4.35, 3.07, 15.71], [-2.17, 3.07, 17.89], [2.17, 6.14, 17.89], [0.0, 6.14, 20.06], [-4.35, 3.07, 20.06], [-2.17, 3.07, 22.23], [2.17, 6.14, 22.23], [0.06, 6.13, 24.36], [-4.32, 3.06, 24.24], [-2.1, 3.07, 26.63], [2.09, 6.14, 26.6], [-0.07, 6.11, 28.6], [-4.28, 3.15, 28.39], [0.5, 3.07, 50.49], [-0.81, 3.99, 49.62], [-2.34, 2.77, 49.82], [-2.47, 5.17, 49.18], [-3.91, 3.88, 49.11], [0.01, 3.42, 48.14], [-3.6, 3.67, 47.09], [0.38, 3.16, 46.25], [-1.07, 1.88, 46.09], [-1.21, 4.28, 45.68], [-2.63, 2.98, 45.5], [1.29, 2.53, 44.75], [-2.38, 2.79, 43.61], [-3.9, 3.87, 42.85], [0.12, 1.04, 42.68], [-0.02, 3.44, 42.21], [-1.44, 2.14, 42.03], [-2.96, 3.23, 41.28], [-1.2, 1.95, 40.14], [-2.71, 3.03, 39.38], [-1.96, 4.81, 39.21], [1.16, 2.6, 38.74], [-0.26, 1.3, 38.57], [-1.77, 2.39, 37.81], [-0.01, 1.11, 36.67], [-1.52, 2.2, 35.91], [-0.74, 3.95, 35.71], [-3.07, 3.31, 35.33], [-2.35, 5.09, 35.15], [-0.55, 1.49, 34.32], [-1.98, 4.81, 33.2], [-0.28, 1.33, 32.39], [0.43, 3.09, 32.26], [-1.85, 2.4, 31.61], [-1.19, 4.24, 31.68], [-2.48, 5.27, 30.83], [-2.75, 7.68, 50.49], [-4.06, 8.6, 49.62], [-5.6, 7.38, 49.82], [-5.72, 9.78, 49.18], [1.53, 2.34, 49.11], [-3.25, 8.03, 48.14], [-6.86, 8.27, 47.09], [-2.88, 7.77, 46.25], [-4.33, 6.49, 46.09], [-4.47, 8.89, 45.68], [-5.89, 7.59, 45.5], [-1.97, 7.14, 44.75], [-5.64, 7.4, 43.61], [1.53, 2.34, 42.85], [-3.14, 5.65, 42.68], [-3.28, 8.05, 42.21], [-4.7, 6.75, 42.03], [-6.21, 7.84, 41.28], [-4.45, 6.56, 40.14], [-5.97, 7.64, 39.38], [-5.21, 9.42, 39.21], [-2.09, 7.21, 38.74], [-3.51, 5.91, 38.57], [-5.03, 7.0, 37.81], [-3.27, 5.72, 36.67], [-4.78, 6.8, 35.91], [-4.0, 8.56, 35.72], [-6.34, 7.91, 35.36], [-5.61, 9.69, 35.16], [-3.79, 6.1, 34.3], [-5.27, 9.37, 33.24], [-3.49, 5.94, 32.33], [-2.83, 7.72, 32.25], [-5.07, 7.01, 31.51], [-4.47, 8.9, 31.68], [-5.83, 9.92, 30.94], [2.68, 6.14, 50.49], [1.37, 7.06, 49.62], [-0.17, 5.85, 49.82], [-0.29, 8.24, 49.18], [-1.73, 6.95, 49.11], [2.18, 6.49, 48.14], [-1.43, 6.74, 47.09], [2.55, 6.23, 46.25], [1.11, 4.95, 46.09], [0.96, 7.35, 45.68], [-0.46, 6.05, 45.5], [3.46, 5.6, 44.75], [-0.21, 5.86, 43.61], [-1.72, 6.95, 42.85], [2.29, 4.11, 42.68], [2.15, 6.51, 42.21], [0.73, 5.21, 42.03], [-0.78, 6.3, 41.28], [0.98, 5.02, 40.14], [-0.54, 6.11, 39.38], [0.22, 7.88, 39.21], [3.34, 5.67, 38.74], [1.92, 4.37, 38.57], [0.4, 5.46, 37.81], [2.16, 4.18, 36.67], [0.65, 5.27, 35.91], [1.42, 7.03, 35.74], [-0.91, 6.36, 35.31], [-0.16, 8.15, 35.21], [1.64, 4.59, 34.33], [0.21, 7.92, 33.34], [1.88, 4.39, 32.36], [2.65, 6.18, 32.28], [0.36, 5.48, 31.57], [0.98, 7.34, 31.86], [-0.4, 8.16, 31.01], [-4.93, 4.61, 50.49], [-6.24, 5.53, 49.62], [-3.42, 10.45, 49.82], [-7.9, 6.71, 49.18], [3.7, 5.42, 49.11], [-5.43, 4.96, 48.14], [-4.69, 11.35, 47.09], [-5.05, 4.69, 46.25], [-2.15, 9.56, 46.09], [-6.64, 5.82, 45.68], [-3.72, 10.66, 45.5], [-4.14, 4.07, 44.75], [-3.47, 10.47, 43.61], [3.71, 5.41, 42.85], [-0.97, 8.72, 42.68], [-5.45, 4.98, 42.21], [-2.53, 9.82, 42.03], [-4.04, 10.91, 41.28], [-2.28, 9.63, 40.14], [-3.8, 10.72, 39.38], [-7.39, 6.34, 39.21], [-4.27, 4.14, 38.74], [-1.34, 8.98, 38.57], [-2.85, 10.07, 37.81], [-1.09, 8.79, 36.67], [-2.61, 9.88, 35.91], [-6.18, 5.5, 35.73], [-4.16, 10.97, 35.29], [-7.77, 6.61, 35.21], [-1.63, 9.19, 34.33], [-7.36, 6.45, 33.31], [-1.38, 8.98, 32.38], [-4.93, 4.63, 32.2], [-2.92, 10.12, 31.7], [-6.57, 5.79, 31.86], [-7.91, 6.66, 30.92]], "relaxed_positions_A": [[-4.34, 6.34, 7.14], [-4.35, 9.13, 7.11], [-2.18, 9.23, 9.05], [-2.17, 6.14, 9.07], [-4.34, 6.17, 11.46], [-4.34, 9.18, 11.46], [-2.17, 9.22, 13.54], [-2.17, 6.14, 13.54], [-4.35, 6.14, 15.71], [-4.35, 9.22, 15.71], [-2.17, 9.22, 17.89], [-2.17, 6.14, 17.89], [-4.35, 6.14, 20.06], [-4.35, 9.22, 20.06], [-2.17, 9.22, 22.23], [-2.17, 6.14, 22.23], [-4.35, 6.13, 24.29], [-4.42, 9.24, 24.37], [-2.1, 9.23, 26.57], [-2.16, 6.18, 26.59], [-4.21, 5.94, 28.63], [-4.09, 9.12, 28.76], [0.0, 0.2, 7.14], [-0.0, 2.99, 7.11], [2.17, 3.08, 9.05], [-6.52, 6.14, 9.07], [0.0, 0.03, 11.46], [0.0, 3.04, 11.46], [2.17, 3.07, 13.54], [-6.52, 6.14, 13.54], [0.0, 0.0, 15.71], [0.0, 3.07, 15.71], [2.17, 3.07, 17.89], [-6.52, 6.14, 17.89], [0.0, 0.0, 20.06], [0.0, 3.07, 20.06], [2.17, 3.07, 22.23], [-6.52, 6.14, 22.23], [-8.68, 6.1, 24.35], [0.09, 3.08, 24.35], [-6.55, 9.17, 26.9], [-6.62, 6.18, 26.81], [-4.47, 12.04, 28.7], [-0.16, 3.28, 28.85], [0.0, 6.34, 7.14], [-0.0, 9.13, 7.11], [-2.18, 3.08, 9.05], [2.17, 6.14, 9.07], [0.0, 6.17, 11.46], [0.0, 9.18, 11.46], [-2.17, 3.07, 13.54], [2.17, 6.14, 13.54], [0.0, 6.14, 15.71], [-4.35, 3.07, 15.71], [-2.17, 3.07, 17.89], [2.17, 6.14, 17.89], [0.0, 6.14, 20.06], [-4.35, 3.07, 20.06], [-2.17, 3.07, 22.23], [2.17, 6.14, 22.23], [0.05, 6.08, 24.31], [-4.33, 3.11, 24.29], [-2.09, 3.05, 26.62], [2.1, 6.12, 26.58], [-0.06, 6.14, 28.54], [-4.28, 3.16, 28.39], [0.54, 3.05, 50.49], [-0.77, 3.98, 49.62], [-2.3, 2.76, 49.82], [-2.43, 5.15, 49.18], [-3.87, 3.86, 49.12], [0.04, 3.4, 48.14], [-3.57, 3.65, 47.09], [0.41, 3.14, 46.26], [-1.03, 1.86, 46.09], [-1.17, 4.26, 45.68], [-2.59, 2.96, 45.5], [1.32, 2.51, 44.75], [-2.35, 2.77, 43.61], [-3.86, 3.86, 42.85], [0.15, 1.02, 42.68], [0.01, 3.42, 42.21], [-1.41, 2.12, 42.04], [-2.92, 3.21, 41.28], [-1.16, 1.93, 40.14], [-2.67, 3.02, 39.38], [-1.92, 4.79, 39.21], [1.2, 2.58, 38.74], [-0.22, 1.29, 38.57], [-1.73, 2.37, 37.81], [0.03, 1.09, 36.67], [-1.49, 2.18, 35.91], [-0.72, 3.94, 35.73], [-3.04, 3.29, 35.32], [-2.32, 5.07, 35.12], [-0.54, 1.48, 34.34], [-2.0, 4.81, 33.19], [-0.29, 1.32, 32.38], [0.42, 3.09, 32.3], [-1.86, 2.4, 31.62], [-1.19, 4.23, 31.63], [-2.5, 5.28, 30.85], [-2.72, 7.66, 50.49], [-4.03, 8.58, 49.62], [-5.56, 7.36, 49.82], [-5.69, 9.76, 49.18], [1.56, 2.33, 49.12], [-3.22, 8.01, 48.14], [-6.83, 8.26, 47.09], [-2.84, 7.75, 46.26], [-4.29, 6.47, 46.09], [-4.43, 8.87, 45.68], [-5.85, 7.57, 45.5], [-1.93, 7.12, 44.75], [-5.61, 7.38, 43.61], [1.57, 2.32, 42.85], [-3.11, 5.63, 42.68], [-3.25, 8.03, 42.21], [-4.67, 6.73, 42.04], [-6.18, 7.82, 41.28], [-4.42, 6.54, 40.14], [-5.93, 7.63, 39.38], [-5.18, 9.4, 39.21], [-2.06, 7.19, 38.74], [-3.48, 5.89, 38.57], [-4.99, 6.98, 37.81], [-3.23, 5.7, 36.67], [-4.75, 6.79, 35.91], [-3.98, 8.55, 35.75], [-6.31, 7.89, 35.33], [-5.57, 9.67, 35.11], [-3.79, 6.1, 34.32], [-5.26, 9.4, 33.22], [-3.5, 5.94, 32.33], [-2.83, 7.73, 32.26], [-5.08, 7.03, 31.52], [-4.47, 8.91, 31.6], [-5.87, 9.92, 30.94], [2.71, 6.12, 50.49], [1.4, 7.05, 49.62], [-0.13, 5.83, 49.82], [-0.26, 8.22, 49.18], [-1.7, 6.94, 49.12], [2.21, 6.48, 48.14], [-1.4, 6.72, 47.09], [2.59, 6.21, 46.26], [1.14, 4.93, 46.09], [1.0, 7.34, 45.68], [-0.42, 6.04, 45.5], [3.5, 5.58, 44.75], [-0.17, 5.84, 43.61], [-1.69, 6.93, 42.85], [2.32, 4.09, 42.68], [2.19, 6.5, 42.21], [0.76, 5.2, 42.04], [-0.75, 6.28, 41.28], [1.01, 5.0, 40.14], [-0.5, 6.09, 39.38], [0.25, 7.86, 39.21], [3.37, 5.66, 38.74], [1.95, 4.36, 38.57], [0.44, 5.44, 37.81], [2.2, 4.17, 36.67], [0.69, 5.25, 35.91], [1.43, 7.03, 35.77], [-0.88, 6.35, 35.29], [-0.14, 8.14, 35.18], [1.65, 4.59, 34.35], [0.22, 7.93, 33.32], [1.86, 4.4, 32.36], [2.63, 6.18, 32.28], [0.33, 5.49, 31.61], [0.97, 7.34, 31.83], [-0.42, 8.18, 31.01], [-4.89, 4.59, 50.49], [-6.2, 5.51, 49.62], [-3.39, 10.44, 49.82], [-7.86, 6.69, 49.18], [3.73, 5.4, 49.12], [-5.39, 4.94, 48.14], [-4.65, 11.33, 47.09], [-5.02, 4.68, 46.26], [-2.12, 9.54, 46.09], [-6.61, 5.8, 45.68], [-3.68, 10.65, 45.5], [-4.11, 4.05, 44.75], [-3.43, 10.45, 43.61], [3.74, 5.39, 42.85], [-0.93, 8.7, 42.68], [-5.42, 4.96, 42.21], [-2.49, 9.81, 42.04], [-4.01, 10.89, 41.28], [-2.25, 9.61, 40.14], [-3.76, 10.7, 39.38], [-7.35, 6.33, 39.21], [-4.23, 4.12, 38.74], [-1.31, 8.97, 38.57], [-2.82, 10.05, 37.81], [-1.06, 8.77, 36.67], [-2.57, 9.86, 35.91], [-6.16, 5.49, 35.76], [-4.13, 10.96, 35.28], [-7.74, 6.6, 35.18], [-1.61, 9.19, 34.35], [-7.36, 6.44, 33.29], [-1.4, 8.99, 32.37], [-4.94, 4.65, 32.22], [-2.92, 10.13, 31.69], [-6.58, 5.81, 31.83], [-7.94, 6.68, 30.94]], "largest_force_eV_per_A": 0.031}, "notes_on_the_results": {"warnings": ["Spin–orbit coupling may close or invert PbSe's gap, so its edges may be out by a few tenths of an eV.", "The slab of TiO₂ carries a field, by which its levels are put 0.22 eV lower at the interface than in its middle. The values are less sure for that.", "In r²SCAN's narrower gaps the two crystals' bands overlap, so charge that passes between them may make the offsets too small.", "The comparison with measurements had no search of the whole zone, and took every spin–orbit shift from r²SCAN, so it doesn't test how the edges of PbSe are found here."]}, "run_times": ["structure search with the learned potential PET-MAD and D3 (210 atoms): 500 s on 16 vCPUs (AMD EPYC).", "r²SCAN+rVV10 potentials and edges of a bulk crystal in our DFT code, 2 runs (2 to 6 atoms): 4 to 7 s each on 16 vCPUs (AMD EPYC, Intel Xeon).", "HSE06 band edges of a bulk crystal in our DFT code, 2 runs (2 to 6 atoms): 6 to 8 s each on 16 vCPUs (AMD EPYC).", "r²SCAN+rVV10 relaxation of a slab in our DFT code, 3 runs (66 to 210 atoms): 81 to 465 s each on 16 vCPUs (AMD EPYC).", "r²SCAN+rVV10 single point of a slab in our DFT code, 3 runs (66 to 210 atoms): 60 to 508 s each on 16 vCPUs (AMD EPYC, Intel Xeon).", "HSE06 band edges of PbSe, at listed points and over the zone, in our DFT code (2 atoms): 9 s on 16 vCPUs (Intel Xeon).", "HSE06 band edges of PbSe over the zone, without and with spin–orbit coupling, each started from r²SCAN, in our DFT code (2 atoms): 41 s on 16 vCPUs (Intel Xeon).", "HSE06 band edges of TiO₂, at listed points and over the zone, in our DFT code (6 atoms): 12 s on 16 vCPUs (AMD EPYC)."]}